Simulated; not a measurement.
{"series": "Core-level shifts of Mg in cubic BN", "what_changes": "its site, its partner and the charge", "about": "These values are gathered from the members' own records, and the series may have further members that aren't given here. A pair of members is compared in the methods that have both. The methods disagree on it if two put it in opposite orders, each by more than any stated margin, and it's otherwise too close to tell if one is within that margin. Signs are counted likewise. A percentage is null where the mean size is within the margin. Agreement between methods doesn't show that they're right.", "quantities": [{"quantity": "its Mg 2p shift, against the line of Mg_B(-1) in the same crystal, in eV", "methods_and_checks": ["Each is a ΔSCF shift in VASP, with a whole core hole, on r²SCAN's structure in a cell of 216 sites, and is positive for a higher binding energy. A small v is a vacancy. This method missed its lab check: r²SCAN's shifts of hosts' atoms were a mean 56% off those measured for the same bonds at surfaces, at interfaces and in films, mostly too large at charged defects and too small at neutral ones, and its shifts of guests were 89% off. That of Si–H in silicon had the wrong sign, and no metal's line was checked. In our test on one pair of gas molecules, the frozen core of this PAW file for Mg made the Mg 2p shift 13% larger than all-electron ΔSCF's in PySCF."], "members": [{"member": "C_B–Mg_B(-2)", "note": "The Mg has 4 N at 1.81 to 1.85 Å.", "r²SCAN": -0.29, "HSE06": -0.28, "PBEsol": -0.29}, {"member": "C_B–Mg_B(0)", "note": "The Mg has 4 N at 1.81 to 1.84 Å.", "r²SCAN": 0.78, "HSE06": 0.79, "PBEsol": 0.77}, {"member": "C_N–Mg_B(0)", "note": "The Mg has 3 N at 1.83 Å and 1 C at 1.91 Å. With the hole the far atoms feel only part of the charge that they do of a hole in the perfect crystal (57% in r²SCAN, 72% in HSE06 and 54% in PBEsol). So some charge may have fallen towards that hole, or another final state may lie close by, and this shift is less sure.", "r²SCAN": 1.58, "HSE06": 1.78, "PBEsol": 1.46}, {"member": "Mg_B–H_i(-2)", "note": "The Mg has 1 H at 1.58 Å, 4 N at 1.81 to 1.85 Å and 1 B at 2.26 Å.", "r²SCAN": -0.79, "HSE06": -0.81, "PBEsol": -0.78}, {"member": "Mg_B–H_i(0)", "note": "The Mg has 4 N at 1.82 to 1.84 Å.", "r²SCAN": 1.43, "HSE06": 1.46, "PBEsol": 1.39}, {"member": "Mg_B–O_N(0)", "note": "The Mg has 1 O at 1.81 Å and 3 N at 1.82 Å.", "r²SCAN": 1.43, "HSE06": 1.45, "PBEsol": 1.4}, {"member": "Mg_B–S_N(0)", "note": "The Mg has 6 N at 1.79 to 2.44 Å, 1 S at 2.16 Å and 3 B at 2.16 Å.", "r²SCAN": 1.26, "HSE06": 1.27, "PBEsol": 1.21}, {"member": "Mg_B–Si_B(0)", "note": "The Mg has 4 N at 1.80 to 1.85 Å.", "r²SCAN": 0.83, "HSE06": 0.84, "PBEsol": 0.82}, {"member": "Mg_B–v_N(-2)", "note": "The Mg has 3 N at 1.90 Å and 3 B at 2.03 to 2.32 Å. In the search for starts, another spin was too close to this closed shell to tell which is lower.", "r²SCAN": 0.26, "HSE06": 0.31, "PBEsol": 0.17}, {"member": "Mg_B–v_N(0)", "note": "The Mg has 3 N at 1.91 Å and 3 B at 2.36 Å.", "r²SCAN": 1.47, "HSE06": 1.52, "PBEsol": 1.45}], "agreement": {"margin": 0.1, "all methods": {"on_each_member's_sign": {"agree": 10, "disagree": 0}, "on_each_pair's_order": {"agree": 38, "disagree": 0, "too_close_to_tell": 7}}, "HSE06 against r²SCAN": {"on_each_member's_sign": {"agree": 10, "disagree": 0}, "on_each_pair's_order": {"agree": 41, "disagree": 0, "too_close_to_tell": 4}, "mean_difference": 0.037, "mean_absolute_difference_as_percent_of_the_mean_size": 4.1, "mean_absolute_difference_in_changes_between_members_as_percent_of_their_mean_size": 6.0}, "PBEsol against r²SCAN": {"on_each_member's_sign": {"agree": 10, "disagree": 0}, "on_each_pair's_order": {"agree": 38, "disagree": 0, "too_close_to_tell": 7}, "mean_difference": -0.036, "mean_absolute_difference_as_percent_of_the_mean_size": 3.8, "mean_absolute_difference_in_changes_between_members_as_percent_of_their_mean_size": 5.0}}}]}